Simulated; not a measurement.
{"material": "I23 Bi₁₂GeO₂₀(110) on P-4m2 AlInAs₂(112) [zincblende (110)]", "family": "junctions of semiconductors and insulators", "design": {"substrate": "AlInAs2", "film": "Bi12GeO20", "fit": 1}, "method": "One abrupt interface between two stoichiometric slabs in vacuum, at 0 K, with the film strained to the substrate. Indices are on the axes of each space group's standard setting. Each crystal was relaxed beforehand in r²SCAN+rVV10 in VASP. The learned potential PET-MAD ranked its faces and endings, and with D3 chose the arrangement, and but for magnetic metals and some other magnets set the film's thinning and inner displacements and each slab's far face, which DFT holds as they are. r²SCAN+rVV10 in our DFT code (PAW, 480 eV, dipole correction) relaxed up to 6 Å on each side of the interface, and the same atoms of each slab alone, for up to three pairs of endings. The values are those of the pair with the highest work of separation less the cost of its two cuts, which is the potential's less what the bare slabs gain in DFT. Band edges are those of the unstrained bulk crystals in HSE06, plus any spin–orbit shift, lined up by the atoms' potentials in each slab's middle, and followed to the interface along any field there. The spin–orbit shifts of Bi₁₂GeO₂₀ are HSE06's own, on that build. They're how far the whole zone's edges move, against the mean potential, when the coupling is turned on. The spin–orbit shifts of AlInAs₂ are from r²SCAN in VASP.", "check_against_measurements": {"summary": "The valence offsets were compared with published measurements on 103 pairs, whatever face was measured, and the conduction offsets on 40, many of them derived from measured gaps. They were 0.91 and 0.93 eV off (root mean square). Half of the valence offsets were within 0.38 eV, but 19 missed by over 1 eV, and the worst by 3.9 eV. Sorted afterwards, those with a face that is said to be made neutral by a partly filled plane, or with a warning of a field, did no better than predicting no change, and those with a gap of over 6 eV were about 1.2 eV off. The work and the dipole are unchecked. About a fifth of the library was added after this comparison: most of its magnets, ordered alloys and semimetals, every crystal of over 24 atoms, and those with Pr, Nd or a noble gas.", "properties": {"valence offset": {"bar": "missed, with a mean error in a change of 0.92 eV, against a bar of 0.35 and 1.76 for predicting no change", "least_change_taken_as_resolved": "0.95 eV"}, "conduction offset": {"bar": "missed, with a mean error in a change of 0.70 eV, against a bar of 0.35 and 1.42 for predicting no change", "least_change_taken_as_resolved": "0.95 eV"}}}, "warnings": ["AlInAs₂ is a small ordered cell, which stands for a crystal whose mixed atoms are usually disordered. Its gap and band edges may differ from a random one's by a few tenths of an eV.", "Only those faces of Bi₁₂GeO₂₀ that have small cells were tried, so it may have one of lower energy.", "Nothing tests how far the two crystals would react in time, or whether this interface could be grown. Other faces, endings or oxygen contents can give very different values."], "caution": "Some of these results are doubtful; see the notes after them.", "substrate": {"formula": "AlInAs2", "space_group": "P-4m2", "lattice_lengths_A": [4.14, 4.14, 5.898], "face": "(112)", "cells_in_the_ending": 1, "outer_planes_before_relaxing": "AlInAs₂, AlInAs₂ at 2.2 Å", "on_the_relaxed_bare_face": "each element's outermost atom lies at a depth of 0.0 Å for As, 0.7 Å for In and 0.8 Å for Al", "hse06_gap_eV": 1.4, "r2scan_rvv10_gap_without_spin_orbit_coupling_eV": 1.22, "spin_orbit_coupling_included": true, "bare_ionisation_energy_eV": 5.35, "bare_electron_affinity_eV": 3.95}, "film": {"formula": "Bi12GeO20", "space_group": "I23", "lattice_lengths_A": [10.113, 10.113, 10.113], "face": "(110)", "cells_in_the_ending": 1, "outer_planes_before_relaxing": "Bi, O₄ at 0.9 Å, Bi₂ at 1.3 Å, O₂ at 1.8 Å (the cut goes through a plane of Bi₂, and leaves it partly filled, with Bi)", "on_the_relaxed_bare_face": "each element's outermost atom lies at a depth of 0.0 Å for Bi, 0.3 Å for O and 3.3 Å for Ge", "note": "The lattice lengths are the unstrained crystal's, and the bare levels the strained film's.", "hse06_gap_eV": 3.22, "r2scan_rvv10_gap_without_spin_orbit_coupling_eV": 2.82, "spin_orbit_coupling_included": true, "bare_ionisation_energy_eV": 6.24, "bare_electron_affinity_eV": 3.02}, "fit": "2 cells of Bi₁₂GeO₂₀(110) on 3 of AlInAs₂(112), with [001] along [20-1], in 146.0 Å² and 330 atoms; the film is strained by +0.7% and +0.3% in the plane and −0.1% along its normal", "values": {"valence_offset_eV": -2.17, "conduction_offset_eV": -0.36, "work_of_separation_J_per_m2": 0.76, "shortest_distance_across_A": 1.76, "interface_dipole_eV": -1.29, "alignment": "staggered (type II), with the lower conduction edge in Bi₁₂GeO₂₀ and the higher valence edge in AlInAs₂"}, "standard_errors": {}, "definitions": {"valence_offset_eV": "The film's valence edge less the substrate's.", "conduction_offset_eV": "The film's conduction edge less the substrate's.", "work_of_separation_J_per_m2": "The energy to part the interface into two relaxed slabs, with the film still strained.", "shortest_distance_across_A": "The shortest distance between an atom of the substrate and one of the film.", "interface_dipole_eV": "How far joining raises the film's levels against the substrate's, from where a common vacuum level puts them."}, "search": ["the learned potential PET-MAD, with D3's dispersion, relaxed 32 placings, and has a work of separation of 0.76 J/m² for this one", "AlInAs₂ ends, before relaxing and in one cell of its face, in AlInAs₂, AlInAs₂ at 2.2 Å", "Bi₁₂GeO₂₀ ends, before relaxing and in one cell of its face, in Bi, O₄ at 0.9 Å, Bi₂ at 1.3 Å, O₂ at 1.8 Å (the cut goes through a plane of Bi₂, and leaves it partly filled, with Bi)", "AlInAs₂'s indices are on its ordered cell's axes, and its (112) is the (110) face of its parent zincblende", "Bi₁₂GeO₂₀ is chiral, and the search may have laid it in either hand"], "other_endings": [], "bonding": "shortest distance across 1.76 Å (O–Al, the film's atom first); contacts within 1.17 times their covalent radii and 0.7 Å of both atoms' shortest: O–Al 2.1 per nm² at 1.76–1.83 Å, O–In 1.4 per nm² at 2.18–2.20 Å, Bi–As 2.1 per nm² at 2.82–3.08 Å, Bi–Al 0.7 per nm² at 2.96 Å", "structure": {"cell_A": [[5.855, 8.311, 0.0], [-11.709, 8.311, 0.0], [0.0, 0.0, 57.6]], "symbols": "As In Al As As In Al As As In Al As As In Al As As In Al As As In Al As As In Al As As In Al As As In Al As As In Al As As In Al As As In Al As As In Al As As In Al As As In Al As As In Al As As In Al As As In Al As As In Al As As In Al As As In Al As As In Al As As In Al As As In Al As As In Al As As In Al As As In Al As As In Al As As In Al As As In Al As As In Al As As In Al As As In Al As Bi O O O O Bi Bi O O O Bi Bi Bi O Ge O O O O O Bi Bi Bi O O O Bi Bi O O O O Bi Bi O O O O Bi Bi O O O Bi Bi Bi O Ge O O O O O Bi Bi Bi O O O Bi Bi O O O O Bi Bi O O O O Bi Bi O O O Bi Bi Bi O Ge O O O O O Bi Bi Bi O O O Bi Bi O O O O Bi Bi O O O O Bi Bi O O O Bi Bi Bi O Ge O O O O O Bi Bi Bi O O O Bi Bi O O O O Bi Bi O O O O Bi Bi O O O Bi Bi Bi O Ge O O O O O Bi Bi Bi O O O Bi Bi O O O O Bi Bi O O O O Bi Bi O O O Bi Bi Bi O Ge O O O O O Bi Bi Bi O O O Bi Bi O O O O Bi", "substrate_atoms": 132, "positions_from_the_learned_potential_A": [[-1.55, 10.13, 6.95], [-6.28, 12.36, 7.71], [-6.29, 8.14, 7.75], [-7.6, 6.2, 7.12], [-10.25, 8.08, 9.27], [-2.91, 10.24, 9.22], [-2.93, 14.41, 9.28], [-4.37, 12.41, 9.46], [-7.33, 6.02, 11.31], [-5.88, 16.51, 11.45], [-5.87, 12.34, 11.44], [-1.5, 10.36, 11.48], [-4.39, 12.27, 13.41], [-2.93, 14.44, 13.5], [-2.93, 10.28, 13.5], [-10.25, 8.29, 13.58], [-1.46, 10.21, 15.48], [-0.0, 12.37, 15.57], [-5.85, 16.53, 15.57], [-7.32, 6.23, 15.66], [-10.25, 8.14, 17.56], [-2.93, 10.31, 17.65], [-2.93, 14.47, 17.65], [-4.39, 12.48, 17.74], [-7.32, 6.08, 19.64], [-5.85, 16.56, 19.73], [-0.0, 12.4, 19.73], [-1.46, 10.42, 19.82], [-4.39, 12.33, 21.72], [-2.93, 14.5, 21.81], [-2.93, 10.34, 21.81], [-4.39, 8.35, 21.9], [-1.51, 10.31, 23.84], [-5.88, 12.37, 23.83], [5.84, 8.29, 23.89], [-7.3, 6.28, 23.98], [-10.46, 8.18, 25.99], [-2.8, 10.39, 26.17], [-8.88, 6.31, 25.88], [-4.35, 12.53, 25.97], [-7.86, 6.42, 28.04], [-5.98, 8.22, 27.88], [-6.46, 12.56, 27.11], [-1.56, 10.41, 28.51], [-7.4, 10.13, 6.95], [-0.42, 4.05, 7.71], [5.42, 8.14, 7.75], [4.11, 6.2, 7.12], [1.46, 8.08, 9.27], [-8.76, 10.24, 9.22], [2.93, 6.1, 9.28], [1.48, 4.1, 9.46], [-7.33, 14.33, 11.31], [-0.02, 8.2, 11.45], [-0.01, 4.03, 11.44], [-7.36, 10.36, 11.48], [1.46, 3.96, 13.41], [2.93, 6.12, 13.5], [-8.78, 10.28, 13.5], [1.46, 8.29, 13.58], [-7.32, 10.21, 15.48], [-5.85, 12.37, 15.57], [0.0, 8.22, 15.57], [-7.32, 14.54, 15.66], [1.46, 8.14, 17.56], [-8.78, 10.31, 17.65], [2.93, 6.16, 17.65], [1.46, 4.17, 17.74], [-7.32, 14.39, 19.64], [0.0, 8.25, 19.73], [-5.85, 12.4, 19.73], [-7.32, 10.42, 19.82], [1.46, 4.02, 21.72], [2.93, 6.19, 21.81], [-8.78, 10.34, 21.81], [-10.25, 8.35, 21.9], [-7.36, 10.21, 23.81], [-0.02, 4.13, 23.88], [-0.02, 8.35, 23.84], [-7.29, 14.59, 23.9], [1.58, 8.33, 25.71], [-8.92, 10.27, 25.94], [2.86, 6.24, 25.79], [1.5, 4.22, 26.0], [3.9, 6.08, 27.93], [5.58, 8.04, 28.27], [0.23, 4.21, 28.11], [-7.36, 10.49, 28.03], [-1.55, 1.82, 6.95], [-0.42, 12.36, 7.71], [-0.43, 8.14, 7.75], [-1.75, 6.2, 7.12], [-4.4, 8.08, 9.27], [2.95, 10.24, 9.22], [-2.93, 6.1, 9.28], [-4.37, 4.1, 9.46], [-1.48, 6.02, 11.31], [-5.88, 8.2, 11.45], [-0.01, 12.34, 11.44], [-1.5, 2.05, 11.48], [-4.39, 3.96, 13.41], [-2.93, 6.12, 13.5], [2.93, 10.28, 13.5], [-4.39, 8.29, 13.58], [-1.46, 1.9, 15.48], [-0.0, 4.06, 15.57], [-5.85, 8.22, 15.57], [-1.46, 6.23, 15.66], [-4.39, 8.14, 17.56], [2.93, 10.31, 17.65], [-2.93, 6.16, 17.65], [-4.39, 4.17, 17.74], [-1.46, 6.08, 19.64], [-5.85, 8.25, 19.73], [-0.0, 4.09, 19.73], [-1.46, 2.11, 19.82], [-4.39, 4.02, 21.72], [-2.93, 6.19, 21.81], [2.93, 10.34, 21.81], [1.46, 8.35, 21.9], [-1.46, 1.96, 23.76], [-5.77, 4.1, 23.99], [-5.83, 8.26, 23.92], [-1.45, 6.33, 23.95], [-4.31, 8.21, 25.9], [-2.76, 2.22, 26.01], [-2.96, 6.13, 25.91], [-4.42, 4.23, 26.24], [-1.39, 6.06, 27.81], [-0.29, 8.45, 27.47], [-0.86, 12.84, 28.98], [-1.21, 2.2, 28.18], [3.83, 5.67, 50.65], [-6.0, 15.27, 50.35], [-6.49, 12.59, 50.04], [-6.27, 9.23, 49.99], [-3.36, 13.59, 49.82], [4.64, 8.76, 49.53], [0.69, 3.47, 49.48], [2.39, 4.64, 49.31], [3.64, 6.96, 48.89], [-9.66, 9.88, 48.72], [-5.12, 13.87, 48.83], [-7.1, 10.66, 48.74], [1.42, 7.06, 48.38], [-5.04, 11.27, 48.2], [-10.21, 8.96, 47.36], [-0.82, 7.31, 47.33], [-3.23, 8.84, 47.44], [0.38, 3.78, 47.38], [-6.84, 8.88, 47.29], [2.01, 6.21, 46.51], [-4.29, 11.1, 46.27], [2.24, 4.04, 46.21], [4.49, 6.88, 45.98], [-9.74, 9.74, 45.84], [-4.99, 13.08, 45.68], [-6.65, 10.95, 45.45], [-7.25, 8.97, 45.17], [-3.64, 14.5, 44.95], [3.65, 8.41, 44.81], [0.86, 4.11, 44.63], [-7.93, 13.64, 44.59], [-5.53, 15.58, 44.54], [-2.38, 9.36, 43.81], [-6.56, 12.34, 43.72], [-8.46, 11.42, 42.99], [-0.7, 8.51, 42.94], [-3.8, 13.65, 42.91], [-6.54, 9.42, 42.72], [1.61, 4.54, 42.59], [3.46, 7.6, 42.37], [5.15, 8.78, 42.05], [0.71, 2.78, 41.88], [-6.73, 13.89, 41.65], [-8.24, 9.74, 41.55], [-4.31, 14.9, 41.33], [-4.32, 11.11, 41.23], [0.73, 7.2, 41.04], [-7.31, 13.05, 40.19], [-6.76, 11.37, 40.2], [2.63, 4.7, 40.19], [3.25, 7.98, 40.2], [-3.89, 13.05, 40.19], [-3.78, 10.39, 39.35], [1.58, 6.93, 39.15], [5.14, 8.2, 39.06], [1.59, 2.76, 38.84], [-6.71, 13.88, 38.75], [-7.91, 8.91, 38.51], [-3.77, 15.11, 38.34], [-4.32, 13.12, 38.02], [-6.57, 10.34, 37.8], [0.73, 4.26, 37.67], [3.79, 8.26, 37.48], [-2.07, 9.48, 37.45], [-8.46, 11.42, 37.4], [3.48, 5.2, 36.67], [-0.71, 8.18, 36.57], [-5.53, 15.57, 35.85], [-6.55, 12.67, 35.8], [-6.72, 9.49, 35.76], [-3.62, 13.57, 35.57], [4.53, 8.69, 35.44], [0.53, 3.44, 35.22], [2.21, 4.65, 34.91], [3.66, 6.95, 34.66], [-9.6, 9.77, 34.62], [-5.33, 13.87, 34.43], [-7.18, 10.77, 34.16], [1.53, 6.9, 34.06], [-5.04, 11.26, 33.89], [-10.14, 9.1, 33.09], [-0.93, 7.27, 33.01], [-0.19, 0.91, 33.04], [-2.51, 11.95, 33.06], [1.94, 8.91, 33.06], [1.89, 6.37, 32.09], [-4.07, 10.8, 32.07], [2.01, 4.29, 31.47], [4.8, 7.23, 31.74], [-9.43, 10.04, 31.8], [-4.62, 13.08, 31.56], [-6.49, 11.01, 31.28], [-7.51, 9.24, 30.85], [-3.22, 14.58, 30.93], [3.65, 8.54, 30.64], [0.75, 4.54, 29.75], [-7.58, 13.56, 31.05], [-5.44, 15.5, 30.14], [-6.07, 12.68, 30.01], [-4.95, 5.67, 50.65], [-3.08, 6.96, 50.35], [-3.57, 4.28, 50.04], [2.51, 9.23, 49.99], [-0.43, 5.28, 49.82], [-4.14, 8.76, 49.53], [-2.24, 11.78, 49.48], [-6.39, 4.64, 49.31], [-5.15, 6.96, 48.89], [-0.87, 9.88, 48.72], [-2.19, 5.56, 48.83], [1.68, 10.66, 48.74], [-7.36, 7.06, 48.38], [-2.11, 2.96, 48.2], [-1.43, 8.96, 47.36], [-9.6, 7.31, 47.33], [-0.3, 0.53, 47.44], [-2.55, 12.09, 47.38], [1.95, 8.88, 47.29], [-6.77, 6.21, 46.51], [-1.37, 2.79, 46.27], [-0.69, 12.35, 46.21], [-4.29, 6.88, 45.98], [-0.96, 9.74, 45.84], [-2.06, 4.77, 45.68], [-3.72, 2.64, 45.45], [1.53, 8.97, 45.17], [-0.71, 6.19, 44.95], [-5.13, 8.41, 44.81], [-2.07, 12.42, 44.63], [-5.0, 5.33, 44.59], [-2.61, 7.27, 44.54], [0.55, 1.05, 43.81], [-3.64, 4.03, 43.72], [0.33, 11.42, 42.99], [-9.48, 8.51, 42.94], [-0.87, 5.33, 42.91], [2.24, 9.42, 42.72], [-1.32, 12.85, 42.59], [-5.32, 7.6, 42.37], [-3.63, 8.78, 42.05], [-2.21, 11.1, 41.88], [-3.81, 5.58, 41.65], [0.54, 9.74, 41.55], [-1.39, 6.59, 41.33], [-1.39, 2.8, 41.23], [-8.06, 7.2, 41.04], [-4.38, 4.74, 40.19], [-3.83, 3.06, 40.2], [-6.15, 4.7, 40.19], [-5.53, 7.98, 40.2], [-0.96, 4.73, 40.19], [-0.86, 2.08, 39.35], [-7.2, 6.93, 39.15], [-3.64, 8.2, 39.06], [-1.34, 11.07, 38.84], [-3.79, 5.57, 38.75], [0.87, 8.91, 38.51], [-0.84, 6.8, 38.34], [-1.39, 4.81, 38.02], [2.22, 10.34, 37.8], [-2.2, 12.57, 37.67], [-5.0, 8.26, 37.48], [-10.85, 9.48, 37.45], [0.32, 11.42, 37.4], [-5.31, 5.2, 36.67], [-9.49, 8.18, 36.57], [-2.6, 7.26, 35.85], [-3.62, 4.36, 35.8], [2.06, 9.49, 35.76], [-0.69, 5.26, 35.57], [-4.25, 8.69, 35.44], [-2.4, 11.75, 35.22], [-0.71, 12.95, 34.89], [-5.12, 6.94, 34.66], [-0.87, 9.71, 34.61], [-2.4, 5.59, 34.41], [1.54, 10.76, 34.22], [-7.23, 7.05, 34.14], [-2.23, 3.03, 33.83], [-1.44, 8.96, 33.12], [-9.71, 7.38, 32.99], [-3.21, 8.98, 33.16], [0.28, 3.94, 32.96], [-6.8, 8.89, 32.96], [-7.1, 6.16, 32.25], [-1.26, 2.75, 31.99], [-0.65, 12.22, 32.06], [-4.62, 6.88, 31.22], [-0.75, 9.9, 31.81], [-2.23, 4.78, 31.11], [1.99, 10.92, 31.0], [1.59, 8.85, 30.97], [-1.07, 6.51, 30.62], [-5.56, 8.29, 30.02], [-1.94, 12.61, 30.41], [-5.23, 5.1, 29.87], [-2.85, 7.54, 30.42], [-3.32, 3.9, 29.37]], "relaxed_positions_A": [[-1.55, 10.13, 6.95], [-6.28, 12.36, 7.71], [-6.29, 8.14, 7.75], [-7.6, 6.2, 7.12], [-10.25, 8.08, 9.27], [-2.91, 10.24, 9.22], [-2.93, 14.41, 9.28], [-4.37, 12.41, 9.46], [-7.33, 6.02, 11.31], [-5.88, 16.51, 11.45], [-5.87, 12.34, 11.44], [-1.5, 10.36, 11.48], [-4.39, 12.27, 13.41], [-2.93, 14.44, 13.5], [-2.93, 10.28, 13.5], [-10.25, 8.29, 13.58], [-1.46, 10.21, 15.48], [0.0, 12.37, 15.57], [-5.85, 16.53, 15.57], [-7.32, 6.23, 15.66], [-10.25, 8.14, 17.56], [-2.93, 10.31, 17.65], [-2.93, 14.47, 17.65], [-4.39, 12.48, 17.74], [-7.32, 6.08, 19.64], [-5.85, 16.56, 19.73], [0.0, 12.4, 19.73], [-1.46, 10.42, 19.82], [-4.39, 12.33, 21.72], [-2.93, 14.5, 21.81], [-2.93, 10.34, 21.81], [-4.39, 8.35, 21.9], [-1.5, 10.31, 23.84], [-5.86, 12.36, 23.83], [5.83, 8.3, 23.88], [-7.3, 6.27, 23.99], [-10.47, 8.16, 25.99], [-2.79, 10.36, 26.16], [-8.88, 6.31, 25.89], [-4.32, 12.51, 26.0], [-7.87, 6.45, 28.07], [-5.97, 8.24, 27.91], [-6.48, 12.55, 27.05], [-1.58, 10.41, 28.53], [-7.4, 10.13, 6.95], [-0.42, 4.05, 7.71], [5.42, 8.14, 7.75], [4.11, 6.2, 7.12], [1.46, 8.08, 9.27], [-8.76, 10.24, 9.22], [2.93, 6.1, 9.28], [1.48, 4.1, 9.46], [-7.33, 14.33, 11.31], [-0.02, 8.2, 11.45], [-0.01, 4.03, 11.44], [-7.36, 10.36, 11.48], [1.46, 3.96, 13.41], [2.93, 6.12, 13.5], [-8.78, 10.28, 13.5], [1.46, 8.29, 13.58], [-7.32, 10.21, 15.48], [-5.85, 12.37, 15.57], [0.0, 8.22, 15.57], [-7.32, 14.54, 15.66], [1.46, 8.14, 17.56], [-8.78, 10.31, 17.65], [2.93, 6.16, 17.65], [1.46, 4.17, 17.74], [-7.32, 14.39, 19.64], [0.0, 8.25, 19.73], [-5.85, 12.4, 19.73], [-7.32, 10.42, 19.82], [1.46, 4.02, 21.72], [2.93, 6.19, 21.81], [-8.78, 10.34, 21.81], [-10.25, 8.35, 21.9], [-7.35, 10.2, 23.81], [-0.02, 4.12, 23.88], [-0.02, 8.34, 23.85], [-7.28, 14.58, 23.91], [1.58, 8.33, 25.74], [-8.92, 10.24, 25.92], [2.86, 6.23, 25.79], [1.51, 4.2, 25.99], [3.91, 6.06, 27.94], [5.58, 8.03, 28.26], [0.24, 4.19, 28.12], [-7.37, 10.5, 28.04], [-1.55, 1.82, 6.95], [-0.42, 12.36, 7.71], [-0.43, 8.14, 7.75], [-1.75, 6.2, 7.12], [-4.4, 8.08, 9.27], [2.95, 10.24, 9.22], [-2.93, 6.1, 9.28], [-4.37, 4.1, 9.46], [-1.48, 6.02, 11.31], [-5.88, 8.2, 11.45], [-0.01, 12.34, 11.44], [-1.5, 2.05, 11.48], [-4.39, 3.96, 13.41], [-2.93, 6.12, 13.5], [2.93, 10.28, 13.5], [-4.39, 8.29, 13.58], [-1.46, 1.9, 15.48], [0.0, 4.06, 15.57], [-5.85, 8.22, 15.57], [-1.46, 6.23, 15.66], [-4.39, 8.14, 17.56], [2.93, 10.31, 17.65], [-2.93, 6.16, 17.65], [-4.39, 4.17, 17.74], [-1.46, 6.08, 19.64], [-5.85, 8.25, 19.73], [0.0, 4.09, 19.73], [-1.46, 2.11, 19.82], [-4.39, 4.02, 21.72], [-2.93, 6.19, 21.81], [2.93, 10.34, 21.81], [1.46, 8.35, 21.9], [-1.48, 1.96, 23.78], [-5.77, 4.1, 23.99], [-5.83, 8.26, 23.91], [-1.45, 6.31, 23.96], [-4.32, 8.19, 25.91], [-2.77, 2.23, 26.03], [-2.98, 6.1, 25.9], [-4.47, 4.22, 26.27], [-1.36, 6.05, 27.8], [-0.28, 8.45, 27.5], [-0.88, 12.84, 29.0], [-1.22, 2.19, 28.22], [3.81, 5.66, 50.63], [-6.03, 15.26, 50.33], [-6.52, 12.58, 50.02], [-6.29, 9.23, 49.97], [-3.38, 13.58, 49.8], [4.62, 8.75, 49.51], [0.66, 3.46, 49.46], [2.37, 4.64, 49.29], [3.61, 6.96, 48.87], [-9.68, 9.87, 48.7], [-5.14, 13.86, 48.81], [-7.12, 10.65, 48.72], [1.4, 7.05, 48.36], [-5.06, 11.27, 48.18], [-10.23, 8.95, 47.34], [-0.84, 7.3, 47.31], [-3.25, 8.83, 47.42], [0.36, 3.77, 47.36], [-6.86, 8.88, 47.27], [1.99, 6.2, 46.49], [-4.32, 11.1, 46.25], [2.21, 4.03, 46.19], [4.47, 6.87, 45.96], [-9.76, 9.73, 45.82], [-5.01, 13.07, 45.67], [-6.67, 10.95, 45.43], [-7.27, 8.96, 45.15], [-3.66, 14.49, 44.93], [3.63, 8.4, 44.79], [0.84, 4.1, 44.61], [-7.95, 13.63, 44.58], [-5.56, 15.57, 44.52], [-2.4, 9.35, 43.8], [-6.59, 12.33, 43.7], [-8.48, 11.41, 42.97], [-0.72, 8.5, 42.92], [-3.82, 13.64, 42.89], [-6.56, 9.41, 42.7], [1.58, 4.53, 42.57], [3.44, 7.59, 42.35], [5.13, 8.77, 42.03], [0.69, 2.78, 41.86], [-6.76, 13.88, 41.63], [-8.27, 9.73, 41.53], [-4.34, 14.89, 41.31], [-4.34, 11.1, 41.21], [0.7, 7.19, 41.02], [-7.33, 13.04, 40.17], [-6.78, 11.36, 40.18], [2.61, 4.69, 40.17], [3.23, 7.97, 40.18], [-3.91, 13.04, 40.17], [-3.81, 10.38, 39.33], [1.56, 6.92, 39.13], [5.12, 8.19, 39.04], [1.57, 2.75, 38.82], [-6.74, 13.88, 38.73], [-7.93, 8.91, 38.49], [-3.79, 15.1, 38.32], [-4.34, 13.11, 38.0], [-6.59, 10.34, 37.78], [0.7, 4.25, 37.65], [3.76, 8.26, 37.46], [-2.09, 9.48, 37.43], [-8.48, 11.41, 37.38], [3.45, 5.2, 36.65], [-0.73, 8.18, 36.55], [-5.55, 15.57, 35.83], [-6.57, 12.66, 35.78], [-6.75, 9.48, 35.74], [-3.64, 13.57, 35.55], [4.51, 8.68, 35.42], [0.51, 3.43, 35.2], [2.19, 4.64, 34.91], [3.64, 6.94, 34.67], [-9.62, 9.76, 34.63], [-5.35, 13.86, 34.41], [-7.2, 10.76, 34.13], [1.5, 6.89, 34.06], [-5.05, 11.23, 33.89], [-10.16, 9.08, 33.1], [-0.93, 7.26, 33.08], [-0.21, 0.88, 33.06], [-2.53, 11.93, 33.05], [1.91, 8.89, 33.07], [1.87, 6.36, 32.09], [-4.09, 10.8, 32.05], [2.01, 4.29, 31.47], [4.79, 7.2, 31.74], [-9.46, 10.01, 31.8], [-4.66, 13.06, 31.58], [-6.53, 11.0, 31.33], [-7.52, 9.23, 30.84], [-3.25, 14.56, 30.95], [3.65, 8.55, 30.69], [0.74, 4.54, 29.77], [-7.61, 13.56, 31.01], [-5.44, 15.49, 30.15], [-6.1, 12.64, 29.98], [-4.97, 5.66, 50.63], [-3.1, 6.95, 50.33], [-3.59, 4.27, 50.02], [2.49, 9.23, 49.97], [-0.46, 5.27, 49.8], [-4.16, 8.75, 49.51], [-2.26, 11.77, 49.46], [-6.41, 4.64, 49.29], [-5.17, 6.96, 48.87], [-0.9, 9.87, 48.7], [-2.22, 5.55, 48.81], [1.66, 10.65, 48.72], [-7.39, 7.05, 48.36], [-2.14, 2.96, 48.18], [-1.45, 8.95, 47.34], [-9.62, 7.3, 47.31], [-0.32, 0.52, 47.42], [-2.57, 12.09, 47.36], [1.92, 8.88, 47.27], [-6.79, 6.2, 46.49], [-1.39, 2.79, 46.25], [-0.71, 12.34, 46.19], [-4.31, 6.87, 45.96], [-0.98, 9.73, 45.82], [-2.08, 4.76, 45.67], [-3.74, 2.64, 45.43], [1.51, 8.96, 45.15], [-0.73, 6.18, 44.93], [-5.15, 8.4, 44.79], [-2.09, 12.41, 44.61], [-5.02, 5.32, 44.58], [-2.63, 7.26, 44.52], [0.53, 1.04, 43.8], [-3.66, 4.02, 43.7], [0.3, 11.41, 42.97], [-9.5, 8.5, 42.92], [-0.89, 5.33, 42.89], [2.22, 9.41, 42.7], [-1.34, 12.84, 42.57], [-5.35, 7.59, 42.35], [-3.65, 8.77, 42.03], [-2.24, 11.09, 41.86], [-3.83, 5.57, 41.63], [0.52, 9.73, 41.53], [-1.41, 6.58, 41.31], [-1.42, 2.79, 41.21], [-8.08, 7.19, 41.02], [-4.41, 4.73, 40.17], [-3.86, 3.05, 40.18], [-6.17, 4.69, 40.17], [-5.55, 7.97, 40.18], [-0.98, 4.73, 40.17], [-0.88, 2.07, 39.33], [-7.23, 6.92, 39.13], [-3.66, 8.19, 39.04], [-1.36, 11.06, 38.82], [-3.81, 5.57, 38.73], [0.85, 8.91, 38.49], [-0.86, 6.79, 38.32], [-1.42, 4.8, 38.0], [2.19, 10.34, 37.78], [-2.22, 12.56, 37.65], [-5.02, 8.26, 37.46], [-10.88, 9.48, 37.43], [0.3, 11.41, 37.38], [-5.33, 5.2, 36.65], [-9.51, 8.18, 36.55], [-2.62, 7.26, 35.83], [-3.65, 4.35, 35.78], [2.04, 9.48, 35.74], [-0.71, 5.25, 35.55], [-4.27, 8.68, 35.42], [-2.42, 11.74, 35.2], [-0.73, 12.94, 34.88], [-5.14, 6.93, 34.66], [-0.92, 9.71, 34.62], [-2.41, 5.6, 34.38], [1.53, 10.76, 34.2], [-7.25, 7.03, 34.14], [-2.25, 3.0, 33.81], [-1.46, 8.94, 33.12], [-9.71, 7.36, 33.03], [-3.24, 8.94, 33.13], [0.26, 3.92, 32.97], [-6.83, 8.88, 32.97], [-7.11, 6.15, 32.26], [-1.27, 2.72, 31.98], [-0.66, 12.22, 32.05], [-4.63, 6.91, 31.26], [-0.74, 9.87, 31.82], [-2.22, 4.75, 31.12], [1.98, 10.91, 31.02], [1.57, 8.84, 30.98], [-1.08, 6.47, 30.58], [-5.53, 8.34, 30.07], [-1.97, 12.61, 30.43], [-5.27, 5.1, 29.93], [-2.88, 7.48, 30.4], [-3.33, 3.91, 29.39]], "largest_force_eV_per_A": 0.048}, "notes_on_the_results": {"warnings": ["Bi₁₂GeO₂₀'s bare levels, and so the dipole, are those of its partly filled plane, and may be far from a real surface's. So may the line-up, where the crystals hardly bond.", "The joined cell has rearranged, moving an atom of Al in AlInAs₂ by 1.4 Å, and another search could end elsewhere.", "The comparison with measurements had no search of the whole zone, and took every spin–orbit shift from r²SCAN, so it doesn't test how the edges of Bi₁₂GeO₂₀ are found here."]}, "run_times": ["structure search with the learned potential PET-MAD and D3 (330 atoms): 991 s on 16 vCPUs (AMD EPYC).", "r²SCAN+rVV10 potentials and edges of a bulk crystal in our DFT code, 2 runs (4 to 33 atoms): 4 to 10 s each on 16 vCPUs (AMD EPYC).", "HSE06 band edges of a bulk crystal in our DFT code (4 atoms): 7 s on 16 vCPUs (AMD EPYC).", "HSE06 band edges of a bulk crystal in our DFT code (33 atoms): 19 s on 60 vCPUs (AMD EPYC).", "r²SCAN+rVV10 relaxation of a slab in our DFT code (330 atoms): 1,997 s on 60 vCPUs (Intel Xeon).", "r²SCAN+rVV10 single point of a slab in our DFT code (330 atoms): 529 s on 60 vCPUs (Intel Xeon).", "r²SCAN+rVV10 relaxation of a slab in our DFT code, 2 runs (132 to 198 atoms): 167 to 212 s each on 16 vCPUs (AMD EPYC).", "r²SCAN+rVV10 single point of a slab in our DFT code, 2 runs (132 to 198 atoms): 76 to 114 s each on 16 vCPUs (AMD EPYC).", "HSE06 band edges of AlInAs₂, at listed points and over the zone, in our DFT code (4 atoms): 10 s on 16 vCPUs (AMD EPYC).", "HSE06 band edges of Bi₁₂GeO₂₀, at listed points and over the zone, in our DFT code (33 atoms): 41 s on 16 vCPUs (AMD EPYC).", "HSE06 band edges of Bi₁₂GeO₂₀ over the zone, without and with spin–orbit coupling, each started from r²SCAN, in our DFT code (33 atoms): 782 s on 16 vCPUs (Intel Xeon)."]}